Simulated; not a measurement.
{"formula": "CaTa6C3S6", "space_group": "C2/m", "property": "Bader charges", "method": {"name": "r²SCAN, with Bader's analysis of the density", "program": "our DFT code", "known_error": "In our tests on over 100 crystals, our DFT code's and VASP's mean charges of an element differed by 0.01 e in the median, and by about 0.3 e at most, in perchlorates, where our DFT code's match a calculation with all the electrons."}, "notes": ["A Bader charge is not an oxidation state: in a salt it's usually smaller, and in an alloy it also counts how the atoms share the space.", "Our own script averages the atoms' charges, and gives any maximum of the density on a bond between two like atoms of a non-metal or metalloid to those atoms.", "Electrons between the atoms, as in an electride, count as an atom's unless the density has a maximum there.", "The values leave out spin–orbit coupling."], "values": {"mean_charges_e": {"Ca": 1.55, "Ta": 1.89, "C": -2.05, "S": -1.12}, "mean_basin_volumes_Å3": {"Ca": 14.0, "Ta": 11.6, "C": 11.9, "S": 25.7}}, "structure": {"cell": {"a": 5.753, "b": 9.983, "c": 9.734, "beta": 101.36}, "sites": [["Ca", "2a", 0, 0, 0], ["Ta", "4i", 0.1269, 0, 0.382], ["Ta", "8j", 0.1269, 0.3334, 0.3814], ["C", "2d", 0, 0.5, 0.5], ["C", "4h", 0, 0.1671, 0.5], ["S", "4i", 0.2667, 0, 0.7894], ["S", "8j", 0.2382, 0.1683, 0.2109]], "relaxed_in": "r²SCAN", "starting_structure": "a guess, made by putting other elements into another crystal's structure, and relaxing or resizing it with learned potentials"}, "ground_state": {"method": "r²SCAN", "program": "our DFT code", "energy_above_hull_meV_per_atom": 0, "magnetic_order": "none"}, "run_times": {"this_property": ["Our DFT code, r²SCAN single point with Bader charges (16 atoms, 336 k-points): 40 s on 16 vCPUs (AMD EPYC)."]}}